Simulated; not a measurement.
{"reaction": "MoCl3F + HF → MoCl2F2 + HCl", "what": "Protolysis in the gas: the F of HF takes the place of Cl on Mo, and that leaves with its H.", "about": "One reaction of two uncharged molecules in the gas. The first is a precursor for atomic layer or chemical vapour deposition, a fragment of one or the product of its earlier exchanges, and the other a co-reactant, etchant, by-product or radical that it may meet. Such reactions run where doses overlap, and are only analogues of those on a surface. The reaction was listed by rule, so the same pair may react faster in another way, and its molecules may never have been made. Each is taken as a monomer, though some, such as BH3 and many of Al's, dimerise. Formulas show which atoms are joined, and no multiple bonds.", "method": {"program": "PySCF 2.15.1, in Gaussian basis sets with density fitting. Elements beyond Kr have scalar-relativistic core potentials, and lighter ones no relativity.", "search": "The learned potential OrbMol-v2 searched each molecule's shapes, conformers and spins. It sought the path from random guesses with the bonds half made, and by drawing the free molecules together, and followed each saddle down on both sides. Isomers of one complex are taken to interconvert freely.", "structures": "The lowest few forms of each molecule and the lowest path's saddles were relaxed in ωB97X-D3(BJ), in def2-TZVP with def2-SVP on C and H. So were that path's intermediates, and the reactants' complex and the deepest one where the potential binds them by over 34 kJ/mol, in one whole spin. That functional also gave the harmonic vibrations (by finite differences), the dipoles, the Mayer bond orders and the Hirshfeld charges, whose free atoms are spherical, spin-restricted Hartree–Fock ones.", "energies": "Single points on those structures in def2-TZVPD, with no counterpoise correction. ωB97M-V is the main method, and each molecule has the spin that is lowest in it. Open shells are unrestricted, and so is a singlet saddle, pair's complex or molecule with a partly filled d shell, where ωB97X-D3(BJ) finds that lower. Those states were tested for stability only in that functional, from which the others start. The d⁰ molecules of Cr, Ru and Os were tested too, unless a doubt says otherwise, but are taken as open shells only where all four functionals prefer that by 8 kJ/mol or more, since exact exchange favours it. Other singlet molecules are restricted and untested. r²SCAN has no exact exchange, and usually puts barriers too low. Spin–orbit coupling is left out, but for the levels of free O, OH and halogen atoms, which are from separate first-order PBE0 runs in our DFT code.", "CCSD(T)": "On restricted Hartree–Fock orbitals with a frozen core, in def2-TZVPP, plus MP2's change on going to def2-QZVPP. It isn't extrapolated to a complete basis. Transition metals' outer s and p shells, and the d shells of Ga to Br and In to I, are correlated in these valence bases with no counterpoise correction, which overbinds their saddles and complexes (by up to 26 kJ/mol, or 39%, in a few tests in MP2).", "thermal_terms": "Ideal gases at 1 bar, of rigid rotors with unscaled harmonic vibrations, each in one conformer. The entropy of modes under about 100 cm⁻¹ is damped by Grimme's formula. All the methods share these terms.", "rates": "Transition-state theory from the free reactants over each saddle, with Eckart's tunnelling. That is in series with their meeting, as hard spheres 5 Å across, and with the products' parting, by detailed balance with such a meeting (or for a single product, with its falling apart at kT/h). They're forward rates, in the limit of high pressure, with any complex in a steady state. An error of 10 kJ/mol changes one eightfold at 300 °C. The shared entropies' error can be tenfold too, and isn't in the spread."}, "known_errors": ["Against measurements on small molecules, ωB97M-V missed three of our five marks. Its reaction enthalpies are off by 7 kJ/mol on average (8%) in 27 cases with no transition metal, which passed, and by 20 (24%) in 14 with one, which missed. Its 16 rates of abstraction are off threefold on average, which passed. Its 12 other rates are off twentyfold, and their changes between like cases by 106%, which missed. The worst are its only two of transition metals: Ti(NMe2)4 with NH3 is ten million times too slow, for no known reason, and Fe(CO)4 with H2, which changes spin, 20,000 times too fast. Its 20 activation energies are off by 7 kJ/mol (42%), which missed. In that order CCSD(T), which lacks that Ti case, is off by 6%, 16%, elevenfold, eightfold and 21%. Four more cases have no calculated rate. Nearly all the rates are of silanes and germanes, and none is of Mo, W, Ru, Rh or Ir, nor of an exchange between centres, a silylation, an addition to an oxo or a transfer of O.", "In 47 random cases with a rate, most of them small, a separate search from other random starts gave one over ten times higher in 1 (2%), by 300,000 times, and over ten times lower in 2.", "DFT refines only the potential's lowest saddle for a stage, unless that fails. "], "molecules": {"MoCl3F": {"spin": "triplet", "other_spins_over_it_kJ_mol": {"singlet, as one determinant that mixes spins (⟨S²⟩ is 1.00 in ωB97M-V), so the pure spin's gap can be twice this": {"ωB97M-V": 34.8, "PW6B95-D3(BJ)": 33.1, "PBE0-D3(BJ)": 36.0, "r²SCAN-D4": 42.9}}, "reacting_bonds": ["Mo–Cl 2.23 Å, order 1.12"], "charges_e": ["Mo +0.71"], "dipole_D": 0.24, "symmetry_number": 3}, "HF": {"spin": "singlet", "reacting_bonds": ["H–F 0.93 Å, order 0.97"], "dipole_D": 1.9, "symmetry_number": 1}, "MoCl2F2": {"spin": "triplet", "other_spins_over_it_kJ_mol": {"singlet, as one determinant that mixes spins (⟨S²⟩ is 0.98 in ωB97M-V), so the pure spin's gap can be twice this": {"ωB97M-V": 34.8, "PW6B95-D3(BJ)": 33.7, "PBE0-D3(BJ)": 36.7, "r²SCAN-D4": 43.8}}, "reacting_bonds": ["Mo–F 1.84 Å, order 0.89"], "charges_e": ["Mo +0.81"], "dipole_D": 0.35, "symmetry_number": 2}, "HCl": {"spin": "singlet", "reacting_bonds": ["H–Cl 1.28 Å, order 0.99"], "dipole_D": 1.26, "symmetry_number": 1}}, "reaction_enthalpy_at_298_K_kJ_mol": {"ωB97M-V": 8.5, "PW6B95-D3(BJ)": 15.7, "PBE0-D3(BJ)": 18.4, "r²SCAN-D4": 11.2, "CCSD(T)": 19.4, "range": "10.9 kJ/mol, 74% of their mean size", "signs": "agree"}, "of_which_zero_point_kJ_mol": -4.7, "reaction_entropy_at_298_K_J_mol_K": 8.5, "ωB97M-V_reaction_free_energy_at_1_bar_kJ_mol": {"100 °C": 5.2, "200 °C": 4.2, "300 °C": 3.2, "400 °C": 2.3}, "paths": [{"whole_spin": "triplet", "tries": 216, "path": "The lowest found. A lower one may exist.", "stages": [{"saddle_between": "the reactants' complex and the products' complex, by descents in DFT", "imaginary_mode_cm-1": "109i", "enthalpy_over_the_free_reactants_at_298_K_kJ_mol": {"ωB97M-V": 34.5, "PW6B95-D3(BJ)": 41.5, "PBE0-D3(BJ)": 39.8, "r²SCAN-D4": 30.2, "CCSD(T)": 40.4, "range": "11.3 kJ/mol, 30% of their mean size", "signs": "agree"}, "of_which_zero_point_kJ_mol": 4.6, "entropy_at_298_K_J_mol_K": -141.4, "parting": ["Mo–Cl 2.44 Å, order 0.73", "H–F 1.01 Å, order 0.71"], "forming": ["Mo–F 2.16 Å, order 0.35", "H–Cl 1.82 Å, order 0.26"], "charge_on_the_first_reactants_atoms_e": -0.06, "spin_on_them": 1.98, "structure_Å": "Mo 0.00 0.00 0.00; Cl -0.91 -0.52 2.00; Cl 0.15 1.05 -2.20; Cl 1.89 0.87 0.77; F 0.30 -1.61 -0.78; F -1.24 1.77 -0.07; H -0.90 1.93 -1.01"}], "lowest_complexes_found": [{"what": "the reactants' complex", "enthalpy_over_the_free_reactants_at_298_K_kJ_mol": {"ωB97M-V": -32.0, "PW6B95-D3(BJ)": -26.9, "PBE0-D3(BJ)": -25.8, "r²SCAN-D4": -33.0, "range": "7.2 kJ/mol, 24% of their mean size", "signs": "agree"}, "entropy_at_298_K_J_mol_K": -117.3, "parting": ["Mo–Cl 2.27 Å, order 1.01", "H–F 0.94 Å, order 0.91"], "forming": ["Mo–F 2.41 Å, order 0.19", "H–Cl 2.44 Å, order 0.04"], "charge_on_the_first_reactants_atoms_e": -0.12, "spin_on_them": 1.99}]}], "rates": {"°C": [100, 200, 300, 400], "log10_rate_constant_cm3_per_molecule_and_s": {"ωB97M-V": [-18.6, -17.4, -16.6, -16.0], "PW6B95-D3(BJ)": [-19.6, -18.2, -17.2, -16.5], "PBE0-D3(BJ)": [-19.3, -18.0, -17.1, -16.4], "r²SCAN-D4": [-18.0, -16.9, -16.2, -15.6], "CCSD(T)": [-19.4, -18.0, -17.1, -16.4], "range": [1.6, 1.3, 1.0, 0.9]}, "ωB97M-V_log10_chance_per_collision": [-9.3, -8.2, -7.4, -6.8], "ωB97M-V_limited_at_300_°C_by": "a saddle", "ωB97M-V_tunnelling_factor_at_the_highest_saddle": [1.0, 1.0, 1.0, 1.0]}, "run_times": ["search over shapes, conformers and spins, with the learned potential OrbMol-v2, 4 runs (2 to 5 atoms): 10 to 25 s each on 4 vCPUs (AMD EPYC, Intel Xeon).", "ωB97X-D3(BJ) relaxations and vibrations, and single points in four functionals, in PySCF, 2 runs (5 atoms): 1,013 to 1,744 s each on 16 vCPUs (AMD EPYC).", "ωB97X-D3(BJ) relaxations and vibrations, and single points in four functionals, in PySCF, 2 runs (2 atoms): 8 to 10 s each on 4 vCPUs (AMD EPYC).", "search for a reaction's path, with the learned potential OrbMol-v2, 2 runs (7 atoms): 141 to 159 s each on 16 vCPUs (AMD EPYC, Intel Xeon).", "ωB97X-D3(BJ) saddle search and vibrations, and single points in four functionals, in PySCF (7 atoms): 5,362 s on 8 vCPUs (AMD EPYC).", "ωB97X-D3(BJ) relaxation of a complex, its vibrations, and single points in four functionals, in PySCF (7 atoms): 992 s on 8 vCPUs (AMD EPYC).", "CCSD(T) in a triple-zeta basis, and MP2 in that and a quadruple-zeta one, in PySCF, 3 runs (5 to 7 atoms): 1,350 to 5,702 s each on 16 vCPUs (AMD EPYC, Intel Xeon).", "CCSD(T) in a triple-zeta basis, and MP2 in that and a quadruple-zeta one, in PySCF, 2 runs (2 atoms): 4 s each on 4 vCPUs (AMD EPYC)."]}